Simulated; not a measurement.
{"series": "Selective deposition: each precursor on a layer of IMe [1,3-dimethylimidazol-2-ylidene] on amorphous HfO₂ with 6.7 OH per nm²", "what_changes": "the precursor", "about": "These values are gathered from the members' own records, and the series may have further members that aren't given here. A pair of members is compared in the methods that have both. The methods disagree on it if two put it in opposite orders, each by more than any stated margin, and it's otherwise too close to tell if one is within that margin. Signs are counted likewise. A percentage is null where the mean size is within the margin. Agreement between methods doesn't show that they're right.", "quantities": [{"quantity": "the whole precursor's adsorption energy on the full layer, in eV", "methods_and_checks": ["Plane-wave PAW DFT on slabs in the DFT code. Learned potentials proposed the structures, r²SCAN+rVV10 converged them, and any other method is a single point on those. Energies have no zero-point terms. Each member has the fastest of its searched reactions, by transition-state theory at 250 °C and 10 Pa, so the sort can change along the series. A product can fall back until its by-product leaves, or until a further step uses it up, which is assumed to take a second. An H atom that splits off an arriving molecule on a metal is assumed not to return. The layer is one packing in a small periodic cell, on an ideal slab, and a missing molecule repeats in every cell. A real layer has a range of gaps, and boundaries and dirt, and can spread aside to make room. A co-reactant can also change it, as by hydrolysing a silane's remaining ligands. So these numbers don't say whether a real film grows. No barrier in a layer has been checked against a measurement. Forty cases on layers were searched again, from another seed and with twice the effort. In r²SCAN+rVV10, 76 bound states moved by 0.06 eV on average (5% of the binding), and three were lower by 0.2 to 0.9 eV. 126 reactions' tops moved by 0.15 eV (13% of their mean distance from the gas's level): 12 were lower by 0.2 to 1.3 eV, and 14 higher by 0.2 to 1.0. So the fastest rate at 250 °C moved over a hundredfold on 17 of 75 faces. Both searches share their potentials and their rules for sites, and can miss the same path. These are calculated steps on ideal slabs, and no forecast of whether or where a film grows, even where the methods agree. A rule that we built on such steps called 22 of 50 published cases of selective deposition rightly (44%), where always saying “no selectivity” gets 25."], "members": [{"member": "Hf(NMe₂)₄ [tetrakis(dimethylamido)hafnium]", "r²SCAN+rVV10": -2.17, "rev-vdW-DF2": -1.68, "optB88-vdW": -2.13, "HSE06-D3(BJ)": -2.13, "ωB97M-V": -2.4}, {"member": "HfCl₄ [hafnium tetrachloride]", "r²SCAN+rVV10": -3.28, "rev-vdW-DF2": -2.82, "optB88-vdW": -3.06, "HSE06-D3(BJ)": -3.48, "ωB97M-V": -3.44}, {"member": "HfCp(NMe₂)₃ [(cyclopentadienyl)tris(dimethylamido)hafnium]", "note": "It binds more strongly beyond a barrier to its entry.", "r²SCAN+rVV10": -1.37, "rev-vdW-DF2": -1.04, "optB88-vdW": -1.37, "HSE06-D3(BJ)": -1.4, "ωB97M-V": -1.43}], "agreement": {"margin": 0.1, "all methods": {"on_each_member's_sign": {"agree": 3, "disagree": 0}, "on_each_pair's_order": {"agree": 3, "disagree": 0}}, "rev-vdW-DF2 against r²SCAN+rVV10": {"on_each_member's_sign": {"agree": 3, "disagree": 0}, "on_each_pair's_order": {"agree": 3, "disagree": 0}, "mean_difference": 0.427, "mean_absolute_difference_as_percent_of_the_mean_size": 18.8, "mean_absolute_difference_in_changes_between_members_as_percent_of_their_mean_size": 8.4}, "optB88-vdW against r²SCAN+rVV10": {"on_each_member's_sign": {"agree": 3, "disagree": 0}, "on_each_pair's_order": {"agree": 3, "disagree": 0}, "mean_difference": 0.0867, "mean_absolute_difference_as_percent_of_the_mean_size": 3.8, "mean_absolute_difference_in_changes_between_members_as_percent_of_their_mean_size": 11.5}, "HSE06-D3(BJ) against r²SCAN+rVV10": {"on_each_member's_sign": {"agree": 3, "disagree": 0}, "on_each_pair's_order": {"agree": 3, "disagree": 0}, "mean_difference": -0.0633, "mean_absolute_difference_as_percent_of_the_mean_size": 4.0, "mean_absolute_difference_in_changes_between_members_as_percent_of_their_mean_size": 12.6}, "ωB97M-V against r²SCAN+rVV10": {"on_each_member's_sign": {"agree": 3, "disagree": 0}, "on_each_pair's_order": {"agree": 3, "disagree": 0}, "mean_difference": -0.15, "mean_absolute_difference_as_percent_of_the_mean_size": 6.6, "mean_absolute_difference_in_changes_between_members_as_percent_of_their_mean_size": 8.9}}}, {"quantity": "the energy of the fastest reaction's top on the full layer, from the reactants, in eV", "methods_and_checks": ["Plane-wave PAW DFT on slabs in the DFT code. Learned potentials proposed the structures, r²SCAN+rVV10 converged them, and any other method is a single point on those. Energies have no zero-point terms. Each member has the fastest of its searched reactions, by transition-state theory at 250 °C and 10 Pa, so the sort can change along the series. A product can fall back until its by-product leaves, or until a further step uses it up, which is assumed to take a second. An H atom that splits off an arriving molecule on a metal is assumed not to return. The layer is one packing in a small periodic cell, on an ideal slab, and a missing molecule repeats in every cell. A real layer has a range of gaps, and boundaries and dirt, and can spread aside to make room. A co-reactant can also change it, as by hydrolysing a silane's remaining ligands. So these numbers don't say whether a real film grows. No barrier in a layer has been checked against a measurement. Forty cases on layers were searched again, from another seed and with twice the effort. In r²SCAN+rVV10, 76 bound states moved by 0.06 eV on average (5% of the binding), and three were lower by 0.2 to 0.9 eV. 126 reactions' tops moved by 0.15 eV (13% of their mean distance from the gas's level): 12 were lower by 0.2 to 1.3 eV, and 14 higher by 0.2 to 1.0. So the fastest rate at 250 °C moved over a hundredfold on 17 of 75 faces. Both searches share their potentials and their rules for sites, and can miss the same path. These are calculated steps on ideal slabs, and no forecast of whether or where a film grows, even where the methods agree. A rule that we built on such steps called 22 of 50 published cases of selective deposition rightly (44%), where always saying “no selectivity” gets 25."], "members": [{"member": "Hf(NMe₂)₄ [tetrakis(dimethylamido)hafnium]", "note": "O–H* + Hf(NMe₂)₄ → O–Hf(NMe₂)₃* + HNMe₂.", "r²SCAN+rVV10": -2.05, "rev-vdW-DF2": -1.6, "optB88-vdW": -1.99, "HSE06-D3(BJ)": -1.98, "ωB97M-V": -2.14}, {"member": "HfCl₄ [hafnium tetrachloride]", "note": "O–H* + HfCl₄ → O–HfCl₃* + HCl. Its top is a constrained structure, and no saddle. Somewhere on its path other bonds changed too, or an inhibitor was pushed up. Its products apart lie higher still.", "r²SCAN+rVV10": -1.86, "rev-vdW-DF2": -1.48, "optB88-vdW": -1.68, "HSE06-D3(BJ)": -2.02, "ωB97M-V": -1.8}, {"member": "HfCp(NMe₂)₃ [(cyclopentadienyl)tris(dimethylamido)hafnium]", "note": "O–H* + HfCp(NMe₂)₃ → O–Hf(C₅H₅)(NMe₂)₂* + HNMe₂. Its top is a constrained structure, and no saddle.", "r²SCAN+rVV10": -1.0, "rev-vdW-DF2": -0.71, "optB88-vdW": -1.06, "HSE06-D3(BJ)": -1.01, "ωB97M-V": -1.06}], "agreement": {"margin": 0.1, "all methods": {"on_each_member's_sign": {"agree": 3, "disagree": 0}, "on_each_pair's_order": {"agree": 2, "disagree": 0, "too_close_to_tell": 1}}, "rev-vdW-DF2 against r²SCAN+rVV10": {"on_each_member's_sign": {"agree": 3, "disagree": 0}, "on_each_pair's_order": {"agree": 3, "disagree": 0}, "mean_difference": 0.373, "mean_absolute_difference_as_percent_of_the_mean_size": 22.8, "mean_absolute_difference_in_changes_between_members_as_percent_of_their_mean_size": 15.2}, "optB88-vdW against r²SCAN+rVV10": {"on_each_member's_sign": {"agree": 3, "disagree": 0}, "on_each_pair's_order": {"agree": 3, "disagree": 0}, "mean_difference": 0.06, "mean_absolute_difference_as_percent_of_the_mean_size": 6.1, "mean_absolute_difference_in_changes_between_members_as_percent_of_their_mean_size": 22.9}, "HSE06-D3(BJ) against r²SCAN+rVV10": {"on_each_member's_sign": {"agree": 3, "disagree": 0}, "on_each_pair's_order": {"agree": 2, "disagree": 0, "too_close_to_tell": 1}, "mean_difference": -0.0333, "mean_absolute_difference_as_percent_of_the_mean_size": 4.9, "mean_absolute_difference_in_changes_between_members_as_percent_of_their_mean_size": 21.9}, "ωB97M-V against r²SCAN+rVV10": {"on_each_member's_sign": {"agree": 3, "disagree": 0}, "on_each_pair's_order": {"agree": 3, "disagree": 0}, "mean_difference": -0.03, "mean_absolute_difference_as_percent_of_the_mean_size": 4.3, "mean_absolute_difference_in_changes_between_members_as_percent_of_their_mean_size": 14.3}}}]}